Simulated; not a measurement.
{"material": "Cmmm Nb₅B₆(010) on Cmcm BaZnOS(010)", "family": "metals on semiconductors and insulators", "design": {"substrate": "BaZnOS", "film": "Nb5B6", "fit": 1}, "method": "One abrupt interface between two stoichiometric slabs in vacuum, at 0 K, with the film strained to the substrate. Indices are on the axes of each space group's standard setting. Each crystal was relaxed beforehand in r²SCAN+rVV10 in VASP. The learned potential PET-MAD ranked its faces and endings, and with D3 chose the arrangement, and but for magnetic metals and some other magnets set the film's thinning and inner displacements and each slab's far face, which DFT holds as they are. r²SCAN+rVV10 in our DFT code (PAW, 480 eV, dipole correction) relaxed up to 6 Å on each side of the interface, and the same atoms of each slab alone, for up to three pairs of endings. The values are those of the pair with the highest work of separation less the cost of its two cuts, which is the potential's less what the bare slabs gain in DFT. Band edges are those of the unstrained bulk crystals in HSE06, plus any spin–orbit shift from r²SCAN in VASP, lined up by the atoms' potentials in each slab's middle, and followed to the interface along any field there.", "check_against_measurements": {"summary": "The barriers were compared with published measurements on 249 pairs, whatever face was measured and with a pair's two barriers related by its measured gap, and were 0.45 eV off for electrons and 0.53 for holes (root mean square), with the largest misses on wide gaps. Their differences between two substrates under one metal beat predicting none, though for electrons only narrowly without the gaps of over 5 eV, but those between two metals on one substrate didn't: they were 0.44 eV off against 0.38, though 70% of those measured at 0.2 eV or more had the right sign. The works were compared with those of 62 pairs, mostly from liquid drops on ceramics or glass and then raised by 28% (the median by which the solid metals' calculated surface energies exceed their liquids' measured surface tensions), and were 0.76 J/m² too high on average, most of all on nitrides, SiC and diamond, and their differences were worse than predicting none (1.04 against 0.54 J/m²). The dipole is unchecked. Where two metals' barriers were calculated to differ by 0.65 eV or more, the measured difference was typically a third of that, so a ranking of metals is the calculation's, and may not hold in real contacts. The 25 electron barriers that were calculated at 0.6 eV or less, with 1.5 eV or more for holes, were 0.5 eV too low on average. About a fifth of the library was added after this comparison: most of its magnets, ordered alloys and semimetals, every crystal of over 24 atoms, and those with Pr, Nd or a noble gas. Eleven electron barriers with those metals, seven of them Cr's, were then 0.77 eV off, or 0.43 without Cr on BN, which was 2.2 eV too low. Three more were stopped unfinished.", "properties": {"electron barrier": {"bar": "missed, with an error in a change of substrate of 0.63 eV, against a bar of 0.40 and 1.31 for predicting no change", "least_change_taken_as_resolved": "0.65 eV"}, "hole barrier": {"bar": "missed, with an error in a change of substrate of 0.80 eV, against a bar of 0.40 and 1.71 for predicting no change", "least_change_taken_as_resolved": "0.8 eV"}}, "failed": {"a barrier's change between two metals on one substrate": "an error of 0.44 eV, against a bar of 0.40 and 0.38 for predicting no change", "work of separation": "an error in a change of 1.04 J/m², against a bar of 0.45 and 0.54 for predicting no change"}}, "known_limit": "Against measurements of liquid metals on crystals with a gap, this method's works of separation did worse than predicting no change. They are those of ideal, clean faces, and can be many times the measured ones, above all on diamond, SiC and nitrides. Our DFT code often warns that a k-mesh, which is shifted off Γ, lacks the crystal's symmetry. For 107 bulk crystals with that warning, the HSE06 gaps were within 0.1 eV of VASP's. Its effect on the slabs is untested.", "warnings": ["Nothing tests how far the two crystals would react in time, or whether this interface could be grown. Other faces, endings or oxygen contents can give very different values."], "substrate": {"formula": "BaZnOS", "space_group": "Cmcm", "lattice_lengths_A": [3.932, 12.838, 6.094], "face": "(010)", "cells_in_the_ending": 1, "outer_planes_before_relaxing": "S, BaZn at 1.2 Å, O₂ at 2.5 Å", "on_the_relaxed_bare_face": "each element's outermost atom lies at a depth of 0.0 Å for S, 1.2 Å for Zn, 1.2 Å for Ba and 2.5 Å for O", "hse06_gap_eV": 3.38, "r2scan_rvv10_gap_without_spin_orbit_coupling_eV": 2.62, "spin_orbit_coupling_included": true, "bare_ionisation_energy_eV": 6.26, "bare_electron_affinity_eV": 2.88}, "film": {"formula": "Nb5B6", "space_group": "Cmmm", "lattice_lengths_A": [3.152, 22.757, 3.299], "face": "(010)", "cells_in_the_ending": 1, "outer_planes_before_relaxing": "Nb, B at 0.7 Å, B at 1.7 Å, Nb at 2.6 Å", "on_the_relaxed_bare_face": "each element's outermost atom lies at a depth of 0.0 Å for Nb and 0.7 Å for B", "note": "The lattice lengths are the unstrained crystal's, and the bare levels the strained film's.", "bare_work_function_eV": 4.15}, "fit": "7 cells of Nb₅B₆(010) on 3 of BaZnOS(010), with [10-2] along [10-1], in 71.9 Å² and 226 atoms; the film is strained by +0.6% and −1.8% in the plane and +0.4% along its normal", "values": {"electron_barrier_eV": 0.6, "hole_barrier_eV": 2.77, "work_of_separation_J_per_m2": 1.46, "shortest_distance_across_A": 2.47, "interface_dipole_eV": 0.66}, "standard_errors": {"work_of_separation_J_per_m2": 0.01, "electron_barrier_eV": 0.07, "hole_barrier_eV": 0.07, "interface_dipole_eV": 0.07}, "definitions": {"electron_barrier_eV": "The substrate's conduction edge less the Fermi level.", "hole_barrier_eV": "The Fermi level less the substrate's valence edge.", "work_of_separation_J_per_m2": "The energy to part the interface into two relaxed slabs, with the film still strained.", "shortest_distance_across_A": "The shortest distance between an atom of the substrate and one of the film.", "interface_dipole_eV": "How far joining raises the film's levels against the substrate's, from where a common vacuum level puts them.", "standard_errors": "Rough allowances for tied endings, a field in a slab, charge in r²SCAN's bands or a semimetal's gap on the k-mesh. They aren't statistical, and leave out the method's own error."}, "search": ["the learned potential PET-MAD, with D3's dispersion, relaxed 32 placings of 2 pairs of endings, and has a work of separation of 1.34 J/m² for this one", "BaZnOS ends, before relaxing and in one cell of its face, in S, BaZn at 1.2 Å, O₂ at 2.5 Å", "Nb₅B₆ ends, before relaxing and in one cell of its face, in Nb, B at 0.7 Å, B at 1.7 Å, Nb at 2.6 Å"], "other_endings": ["in the same DFT with Nb₅B₆ ending in Nb, B at 0.7 Å, B at 1.8 Å, Nb at 2.5 Å, which ranks 0.03 J/m² behind: electron barrier 0.46 eV, hole barrier 2.92 eV, dipole +0.79 eV and work of separation 1.45 J/m², with a bare work function of 4.13 eV for Nb₅B₆ and Nb–S nearest across (its joined cell's furthest atom, of S, moved 0.26 Å)", "another pair of endings ties with the first, in this ranking or in the potential's alone, so its values could have come first"], "bonding": "shortest distance across 2.47 Å (Nb–S, the film's atom first); contacts within 1.17 times their covalent radii and 0.7 Å of both atoms' shortest: Nb–S 5.6 per nm² at 2.47–2.66 Å, Nb–Ba 5.6 per nm² at 3.88–3.96 Å", "structure": {"cell_A": [[3.932, 6.094, 0.0], [-7.864, 6.094, 0.0], [0.0, 0.0, 56.0]], "symbols": "S Ba Zn O O Zn Ba S S Ba Zn O O Zn Ba S S Ba Zn O O Zn Ba S S Ba Zn O O Zn Ba S S Ba Zn O O Zn Ba S S Ba Zn O O Zn Ba S S Ba Zn O O Zn Ba S S Ba Zn O O Zn Ba S S Ba Zn O O Zn Ba S Nb B B Nb Nb B B Nb B B Nb Nb B B Nb Nb B B Nb B B Nb Nb B B Nb Nb B B Nb B B Nb Nb B B Nb Nb B B Nb B B Nb Nb B B Nb Nb B B Nb B B Nb Nb B B Nb Nb B B Nb B B Nb Nb B B Nb Nb B B Nb B B Nb Nb B B Nb Nb B B Nb B B Nb Nb B B Nb Nb B B Nb B B Nb Nb B B Nb Nb B B Nb B B Nb Nb B B Nb Nb B B Nb B B Nb Nb B B Nb Nb B B Nb B B Nb Nb B B Nb Nb B B Nb B B Nb Nb B B Nb Nb B B Nb B B Nb", "substrate_atoms": 72, "positions_from_the_learned_potential_A": [[-1.97, 7.62, 7.56], [-1.96, 10.66, 8.73], [-3.93, 7.62, 8.73], [-3.94, 9.17, 10.03], [-3.93, 6.06, 10.02], [-3.93, 4.57, 11.31], [-1.96, 7.62, 11.37], [-5.9, 4.57, 12.51], [-3.93, 7.62, 13.96], [-3.93, 10.67, 15.07], [-1.97, 7.62, 15.18], [-1.97, 9.14, 16.44], [-1.97, 6.09, 16.44], [-1.97, 10.67, 17.71], [-0.0, 7.62, 17.82], [-3.93, 10.67, 18.93], [-1.91, 7.59, 20.38], [-1.95, 10.63, 21.42], [-3.86, 7.59, 21.58], [-3.86, 9.13, 22.8], [-3.85, 6.08, 22.88], [-3.95, 4.59, 24.17], [-1.98, 7.68, 24.36], [-6.01, 4.84, 25.28], [-5.9, 7.62, 7.56], [1.97, 4.57, 8.73], [-0.0, 1.52, 8.73], [-0.0, 3.07, 10.03], [-3.93, 12.15, 10.02], [-3.93, 10.66, 11.31], [-5.89, 7.62, 11.37], [1.97, 4.57, 12.51], [0.0, 1.52, 13.96], [0.0, 4.57, 15.07], [-5.9, 7.62, 15.18], [-5.9, 9.14, 16.44], [-5.9, 6.09, 16.44], [1.97, 4.57, 17.71], [-3.93, 7.62, 17.82], [0.0, 4.57, 18.93], [-5.9, 7.62, 20.45], [1.94, 4.6, 21.41], [-0.07, 1.56, 21.58], [-0.08, 3.05, 22.89], [3.85, 6.1, 22.8], [-3.93, 10.66, 23.98], [-5.89, 7.61, 24.0], [2.09, 4.29, 25.29], [-1.97, 1.52, 7.56], [-1.96, 4.57, 8.73], [-0.0, 7.62, 8.73], [-3.94, 3.07, 10.03], [-0.0, 6.06, 10.02], [-0.0, 4.57, 11.31], [-1.96, 1.53, 11.37], [-1.97, 4.57, 12.51], [0.0, 7.62, 13.96], [-3.93, 4.57, 15.07], [-1.97, 1.52, 15.18], [-1.97, 3.05, 16.44], [1.97, 6.09, 16.44], [-1.97, 4.57, 17.71], [-0.0, 1.52, 17.82], [-3.93, 4.57, 18.93], [1.91, 7.65, 20.38], [-1.96, 4.57, 21.51], [0.0, 7.62, 21.7], [-0.05, 9.13, 22.99], [0.05, 6.1, 22.98], [0.02, 4.55, 24.18], [1.97, 7.56, 24.36], [-1.97, 4.57, 25.41], [-3.38, 3.69, 48.44], [-1.69, 10.22, 47.68], [-6.47, 5.43, 46.71], [-4.22, 5.0, 45.94], [-0.85, 8.92, 44.11], [-4.22, 5.0, 43.38], [-3.38, 3.69, 42.42], [-1.69, 10.22, 41.51], [-5.06, 6.3, 40.61], [-4.22, 5.0, 39.65], [-0.85, 8.92, 38.91], [-4.22, 5.0, 37.08], [-0.85, 8.92, 36.32], [-1.69, 10.22, 35.29], [-3.38, 3.69, 34.53], [-1.69, 10.22, 32.7], [-3.38, 3.69, 31.97], [-4.22, 5.0, 31.02], [-0.86, 8.92, 30.13], [-4.21, 5.0, 29.2], [-5.04, 6.32, 28.27], [-1.68, 10.18, 27.57], [-5.06, 6.3, 48.44], [-7.31, 6.74, 47.68], [-0.29, 1.95, 46.71], [-5.9, 7.61, 45.94], [-6.47, 5.43, 44.11], [-5.91, 7.61, 43.38], [-5.06, 6.3, 42.42], [-7.31, 6.74, 41.51], [1.12, 2.82, 40.61], [-5.91, 7.61, 39.65], [-6.47, 5.43, 38.91], [-5.91, 7.61, 37.08], [-6.47, 5.43, 36.32], [-7.31, 6.74, 35.29], [-5.06, 6.3, 34.53], [-7.31, 6.74, 32.7], [-5.06, 6.31, 31.97], [-5.91, 7.61, 31.01], [-6.46, 5.43, 30.09], [-5.91, 7.61, 29.19], [1.09, 2.81, 28.27], [-7.25, 6.71, 27.5], [-2.25, 8.05, 48.44], [-4.5, 8.48, 47.68], [-5.34, 9.79, 46.71], [-3.1, 9.35, 45.94], [-3.66, 7.18, 44.11], [-3.1, 9.35, 43.38], [-2.25, 8.05, 42.42], [-4.5, 8.48, 41.51], [-3.94, 10.66, 40.61], [-3.1, 9.35, 39.65], [-3.66, 7.17, 38.91], [-3.1, 9.35, 37.08], [-3.66, 7.17, 36.32], [-4.5, 8.48, 35.29], [-2.26, 8.05, 34.53], [-4.5, 8.48, 32.7], [-2.26, 8.04, 31.97], [-3.11, 9.35, 31.02], [-3.66, 7.17, 30.1], [-3.12, 9.33, 29.19], [-3.94, 10.66, 28.29], [-4.55, 8.51, 27.5], [1.12, 2.82, 48.44], [-1.13, 3.26, 47.68], [-1.97, 4.56, 46.71], [0.27, 4.13, 45.94], [-0.29, 1.95, 44.11], [0.27, 4.13, 43.38], [1.12, 2.82, 42.42], [-1.13, 3.26, 41.51], [-0.57, 5.43, 40.61], [0.27, 4.13, 39.65], [-0.29, 1.95, 38.91], [0.27, 4.13, 37.08], [-0.29, 1.95, 36.32], [-1.13, 3.26, 35.29], [1.11, 2.82, 34.53], [-1.13, 3.26, 32.7], [1.11, 2.82, 31.97], [0.27, 4.13, 31.02], [-0.29, 1.95, 30.1], [0.26, 4.12, 29.21], [-0.56, 5.44, 28.3], [-1.17, 3.28, 27.53], [-3.94, 10.66, 48.44], [1.68, 5.0, 47.68], [0.83, 6.3, 46.71], [3.08, 5.87, 45.94], [-5.34, 9.79, 44.11], [3.08, 5.87, 43.38], [-3.94, 10.66, 42.42], [1.68, 5.0, 41.51], [2.24, 7.17, 40.61], [3.08, 5.87, 39.65], [-5.35, 9.79, 38.91], [3.08, 5.87, 37.08], [-5.34, 9.79, 36.32], [1.68, 5.0, 35.29], [-3.94, 10.66, 34.53], [1.68, 5.0, 32.7], [-3.94, 10.66, 31.97], [3.09, 5.87, 31.02], [-5.35, 9.79, 30.1], [3.1, 5.89, 29.19], [2.27, 7.19, 28.25], [1.67, 5.03, 27.57], [-0.57, 5.43, 48.44], [-2.82, 5.87, 47.68], [-3.66, 7.18, 46.71], [-1.41, 6.74, 45.94], [-1.97, 4.56, 44.11], [-1.41, 6.74, 43.38], [-0.57, 5.43, 42.42], [-2.82, 5.87, 41.51], [-2.25, 8.05, 40.61], [-1.41, 6.74, 39.65], [-1.97, 4.56, 38.91], [-1.41, 6.74, 37.08], [-1.97, 4.56, 36.32], [-2.82, 5.87, 35.29], [-0.57, 5.43, 34.53], [-2.82, 5.87, 32.7], [-0.57, 5.43, 31.97], [-1.42, 6.74, 31.02], [-1.97, 4.56, 30.1], [-1.42, 6.75, 29.21], [-2.29, 8.03, 28.26], [-2.77, 5.85, 27.52], [2.24, 7.18, 48.44], [-0.01, 7.61, 47.68], [-0.85, 8.92, 46.71], [-2.53, 2.39, 45.94], [0.83, 6.31, 44.11], [-2.54, 2.39, 43.38], [2.24, 7.18, 42.42], [-0.01, 7.61, 41.51], [-3.38, 3.69, 40.61], [-2.54, 2.39, 39.65], [0.83, 6.3, 38.91], [-2.54, 2.39, 37.08], [0.83, 6.3, 36.32], [-0.01, 7.61, 35.29], [2.24, 7.18, 34.53], [-0.01, 7.61, 32.7], [2.24, 7.18, 31.97], [-2.54, 2.39, 31.02], [0.85, 6.3, 30.12], [-2.53, 2.38, 29.21], [-3.38, 3.68, 28.3], [-0.01, 7.61, 27.59]], "relaxed_positions_A": [[-1.97, 7.62, 7.56], [-1.96, 10.66, 8.73], [-3.93, 7.62, 8.73], [-3.94, 9.17, 10.03], [-3.93, 6.06, 10.02], [-3.93, 4.57, 11.31], [-1.96, 7.62, 11.37], [-5.9, 4.57, 12.51], [-3.93, 7.62, 13.96], [-3.93, 10.67, 15.07], [-1.97, 7.62, 15.18], [-1.97, 9.14, 16.44], [-1.97, 6.09, 16.44], [-1.97, 10.67, 17.71], [0.0, 7.62, 17.82], [-3.93, 10.67, 18.93], [-1.94, 7.61, 20.36], [-1.95, 10.65, 21.47], [-3.89, 7.6, 21.58], [-3.91, 9.15, 22.79], [-3.87, 6.07, 22.86], [-3.91, 4.57, 24.16], [-1.97, 7.65, 24.26], [-5.96, 4.72, 25.25], [-5.9, 7.62, 7.56], [1.97, 4.57, 8.73], [-0.0, 1.52, 8.73], [-0.0, 3.07, 10.03], [-3.93, 12.15, 10.02], [-3.93, 10.66, 11.31], [-5.89, 7.62, 11.37], [1.97, 4.57, 12.51], [0.0, 1.52, 13.96], [0.0, 4.57, 15.07], [-5.9, 7.62, 15.18], [-5.9, 9.14, 16.44], [-5.9, 6.09, 16.44], [1.97, 4.57, 17.71], [-3.93, 7.62, 17.82], [0.0, 4.57, 18.93], [-5.9, 7.62, 20.39], [1.95, 4.58, 21.47], [-0.04, 1.54, 21.58], [-0.06, 3.06, 22.86], [3.9, 6.08, 22.79], [-3.93, 10.66, 24.04], [-5.9, 7.61, 24.1], [2.02, 4.41, 25.25], [-1.97, 1.52, 7.56], [-1.96, 4.57, 8.73], [-0.0, 7.62, 8.73], [-3.94, 3.07, 10.03], [-0.0, 6.06, 10.02], [-0.0, 4.57, 11.31], [-1.96, 1.53, 11.37], [-1.97, 4.57, 12.51], [0.0, 7.62, 13.96], [-3.93, 4.57, 15.07], [-1.97, 1.52, 15.18], [-1.97, 3.05, 16.44], [1.97, 6.09, 16.44], [-1.97, 4.57, 17.71], [0.0, 1.52, 17.82], [-3.93, 4.57, 18.93], [1.94, 7.62, 20.36], [-1.97, 4.57, 21.5], [-0.0, 7.61, 21.64], [-0.01, 9.14, 22.89], [0.01, 6.08, 22.89], [-0.03, 4.56, 24.16], [1.97, 7.58, 24.26], [-1.97, 4.57, 25.43], [-3.37, 3.7, 48.57], [-1.69, 10.23, 47.82], [-6.46, 5.44, 46.85], [-4.22, 5.0, 46.08], [-0.85, 8.92, 44.25], [-4.22, 5.0, 43.52], [-3.37, 3.7, 42.56], [-1.69, 10.23, 41.65], [-5.06, 6.31, 40.74], [-4.22, 5.0, 39.78], [-0.85, 8.92, 39.04], [-4.22, 5.0, 37.21], [-0.85, 8.92, 36.46], [-1.69, 10.23, 35.43], [-3.38, 3.7, 34.67], [-1.69, 10.23, 32.84], [-3.37, 3.7, 32.08], [-4.21, 5.0, 31.13], [-0.85, 8.92, 30.24], [-4.21, 5.01, 29.27], [-5.04, 6.31, 28.39], [-1.69, 10.18, 27.61], [-5.06, 6.31, 48.57], [-7.31, 6.74, 47.82], [-0.29, 1.96, 46.85], [-5.9, 7.61, 46.08], [-6.47, 5.44, 44.25], [-5.9, 7.61, 43.52], [-5.06, 6.31, 42.56], [-7.31, 6.74, 41.65], [1.12, 2.83, 40.74], [-5.9, 7.61, 39.78], [-6.47, 5.44, 39.04], [-5.9, 7.61, 37.21], [-6.46, 5.44, 36.46], [-7.31, 6.74, 35.43], [-5.06, 6.31, 34.67], [-7.31, 6.74, 32.84], [-5.06, 6.31, 32.08], [-5.9, 7.61, 31.13], [-6.46, 5.43, 30.22], [-5.9, 7.61, 29.29], [1.1, 2.83, 28.39], [-7.27, 6.75, 27.64], [-2.25, 8.05, 48.57], [-4.5, 8.48, 47.82], [-5.34, 9.79, 46.85], [-3.09, 9.36, 46.08], [-3.66, 7.18, 44.25], [-3.09, 9.36, 43.52], [-2.25, 8.05, 42.56], [-4.5, 8.49, 41.65], [-3.94, 10.66, 40.74], [-3.09, 9.35, 39.78], [-3.66, 7.18, 39.04], [-3.09, 9.35, 37.21], [-3.66, 7.18, 36.46], [-4.5, 8.48, 35.43], [-2.25, 8.05, 34.67], [-4.5, 8.48, 32.84], [-2.26, 8.05, 32.08], [-3.1, 9.35, 31.13], [-3.66, 7.18, 30.24], [-3.11, 9.35, 29.28], [-3.94, 10.66, 28.39], [-4.54, 8.48, 27.64], [1.12, 2.83, 48.57], [-1.13, 3.26, 47.82], [-1.97, 4.57, 46.85], [0.28, 4.13, 46.08], [-0.29, 1.96, 44.25], [0.28, 4.13, 43.52], [1.12, 2.83, 42.56], [-1.13, 3.26, 41.65], [-0.57, 5.44, 40.74], [0.28, 4.13, 39.78], [-0.29, 1.95, 39.04], [0.28, 4.13, 37.21], [-0.29, 1.96, 36.46], [-1.13, 3.26, 35.43], [1.12, 2.83, 34.67], [-1.13, 3.26, 32.84], [1.12, 2.83, 32.08], [0.27, 4.13, 31.13], [-0.28, 1.95, 30.24], [0.27, 4.13, 29.27], [-0.55, 5.44, 28.4], [-1.15, 3.24, 27.58], [-3.94, 10.66, 48.57], [1.68, 5.0, 47.82], [0.84, 6.31, 46.85], [3.09, 5.87, 46.08], [-5.34, 9.79, 44.25], [3.08, 5.87, 43.52], [-3.94, 10.66, 42.56], [1.68, 5.0, 41.65], [2.24, 7.18, 40.74], [3.08, 5.87, 39.78], [-5.34, 9.79, 39.04], [3.08, 5.87, 37.21], [-5.34, 9.79, 36.46], [1.68, 5.0, 35.43], [-3.94, 10.66, 34.67], [1.68, 5.0, 32.84], [-3.94, 10.66, 32.08], [3.09, 5.87, 31.13], [-5.35, 9.8, 30.22], [3.1, 5.88, 29.28], [2.26, 7.18, 28.39], [1.67, 5.05, 27.61], [-0.57, 5.44, 48.57], [-2.81, 5.87, 47.82], [-3.66, 7.18, 46.85], [-1.41, 6.74, 46.08], [-1.97, 4.57, 44.25], [-1.41, 6.74, 43.52], [-0.57, 5.44, 42.56], [-2.81, 5.87, 41.65], [-2.25, 8.05, 40.74], [-1.41, 6.74, 39.78], [-1.97, 4.57, 39.04], [-1.41, 6.74, 37.21], [-1.97, 4.57, 36.46], [-2.81, 5.87, 35.43], [-0.57, 5.44, 34.67], [-2.81, 5.87, 32.84], [-0.57, 5.44, 32.08], [-1.41, 6.74, 31.13], [-1.97, 4.57, 30.21], [-1.42, 6.74, 29.3], [-2.27, 8.05, 28.39], [-2.79, 5.89, 27.58], [2.24, 7.18, 48.57], [-0.01, 7.61, 47.82], [-0.85, 8.92, 46.85], [-2.53, 2.39, 46.08], [0.84, 6.31, 44.25], [-2.53, 2.39, 43.52], [2.24, 7.18, 42.56], [-0.0, 7.61, 41.65], [-3.37, 3.7, 40.74], [-2.53, 2.39, 39.78], [0.84, 6.31, 39.04], [-2.53, 2.39, 37.21], [0.84, 6.31, 36.46], [-0.01, 7.61, 35.43], [2.24, 7.18, 34.67], [-0.01, 7.61, 32.84], [2.24, 7.18, 32.08], [-2.53, 2.39, 31.13], [0.84, 6.31, 30.24], [-2.53, 2.39, 29.3], [-3.39, 3.69, 28.4], [-0.0, 7.61, 27.7]], "largest_force_eV_per_A": 0.118}, "run_times": ["structure search with the learned potential PET-MAD and D3 (226 atoms): 285 s on 16 vCPUs (AMD EPYC).", "r²SCAN+rVV10 potentials and edges of a bulk crystal in our DFT code (8 atoms): 7 s on 16 vCPUs (Intel Xeon).", "HSE06 band edges of a bulk crystal in our DFT code (8 atoms): 10 s on 16 vCPUs (AMD EPYC).", "r²SCAN+rVV10 relaxation of a slab in our DFT code, 5 runs (72 to 226 atoms): 76 to 1,488 s each on 16 vCPUs (Intel Xeon).", "r²SCAN+rVV10 single point of a slab in our DFT code, 2 runs (226 atoms): 388 to 398 s each on 60 vCPUs (AMD EPYC).", "r²SCAN+rVV10 single point of a slab in our DFT code, 3 runs (72 to 154 atoms): 136 to 385 s each on 16 vCPUs (Intel Xeon)."]}